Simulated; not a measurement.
{"film": "amorphous In–Ga–Zn oxide (In:Ga:Zn = 2:3:1)", "defect": "one added Cl", "method": "Plane-wave PAW DFT in our DFT code, at the one k-point (¼, ¼, ¼) and at the film's own fixed lattice. r²SCAN found the structures, with the middle of a smooth cutoff at 330 eV in the searches and then at 540 eV. HSE06, DD-PBE0 and HISS are single points at those structures, at 510 eV. DD-PBE0 has 1/ε∞ = 0.282 of exact exchange, by the film's calculated ε∞, and HISS is a double range-separated hybrid. An even number of electrons was relaxed without spin, and then tested for a lower magnetic state in r²SCAN, but not in the hybrids. \"HSE06, relaxed\" is no single point, but has each structure converged again in HSE06. At each charge DFT relaxed starting structures about the site. Where a first round of those gave a form of the wanted sort, with an even number of electrons, a learned potential proposed more. The lowest form of that sort was taken, which needn't be the lowest in the cell. Where hops were searched, it then settled, step by step, into any lower minimum that it reaches with its charge kept, either over less than 0.2 eV or, if that minimum is no hop away, by a way no higher than its lowest hop. The film wasn't annealed about it. Only the ion Cl⁻ was searched, between the film's atoms or in the place of an O that it pushes out. The first starts lay within about 3.5 Å of the chosen O, and were followed wherever they relaxed to. A hop moves the defect by over 1.5 Å, or changes which anions are bonded to each other. It keeps its charge all the way, and in r²SCAN has a barrier back of at least 0.15 eV. Ways on which the charge leaves for a band weren't aimed at, and don't count. A move of under 2.5 Å counts only if the ion both loses a metal and gains one. Changing places with an O was hardly searched. A hop may only cross the void that it's in, and leaving that can take several times as much, so the lowest doesn't show how mobile it is. A hop's barrier is r²SCAN's highest saddle over the start, with no zero-point energy or correction for images. Where it has several, those within 0.1 eV of that one were tested too, and some lower ones, as where its prefactor is large. Its rate adds the waiting time over any of them that lengthens the wait by a quarter or more in some method. An untested one may still be the slowest. A rate is along that one way, and counts no time in any minimum but the start. A hop's end may fall further. A single hop may be undone, so these aren't the activation energies of diffusion. Rates are from harmonic transition-state theory with quantum modes and no thermal expansion, times Skodje and Truhlar's tunnelling factor for a parabolic barrier. A prefactor is one saddle's rate divided by exp(−barrier/kT), so it includes the zero-point energy, which the barrier leaves out. Every method's rate has r²SCAN's prefactor, in which any other mode within 15 cm⁻¹ of zero counts as 15. A hop is a site's lowest of its sort in r²SCAN, even where the defect would sooner ionise. A site has no value where none of that sort was converged, and may have none where its search suggests a lower one, so those that have one needn't be typical. Nor has it one in a method in which the hop is shallow, with a filled level at its start or a counted saddle over the conduction edge or within 0.3 eV of it. Of a site's hops that end with the same sort of bonds among anions, only the lowest counts, and none does where a lower way was left unjoined. Two sites that lead to one form and hop count once. Each quantity is over the sites that have it in all the methods shown, if there are at least four, and a method that lacks over a fifth of its sites isn't shown. Any groups are by the metals about the defect's anion at the start.", "film's_making": "The film is modelled by 8 cubic, periodic and stoichiometric cells of 174 atoms, with no surface and no hydrogen of their own. A learned potential cooled each from a melt, at 10 K/ps from 1,900 to 700 K, at no pressure. r²SCAN relaxed the cells to zero pressure, though a cube keeps a shear stress of about 1 GPa, and aged them: it put a vacancy (neutral, and +2) or a proton at each O, or a hydride beside each metal atom, relaxed, undid that and relaxed again, and kept any form that was over 0.04 eV lower with no O–O or metal–metal bond. A wider search can still find lower ones. A sputtered or ALD film isn't made so, and its structure may differ.", "known_errors": {"hops": "At 14 sites of seven such defects in two compositions, r²SCAN's search was repeated with about twice the starts and paths. Two, of F and Cl in an O's place, found lower starts and hadn't ended. Of the others' 14 lowest barriers, eight stayed within 0.05 eV, and six fell, by 3 to 23%, so a lower hop is often missed. Converged again in cells four times as large, in r²SCAN at the lower cutoff, 13 barriers moved by 0.06 eV (root mean square; 4% of their mean), and one of them by about 20%. Another, which moves 26 atoms, didn't converge there. At the same structures, 94 r²SCAN barriers, none of them O₂'s, differed in VASP by 0.05 eV (root mean square; 4% of their mean), and the oxide ion's by 9%. Against the RPA at the same structures, 131 barriers of F, Cl, N₂ and the oxide ion differed by 8% in r²SCAN, 4% in HSE06, 5% in DD-PBE0 and 14% in HISS (root mean squares, over their mean of 1.3 eV). These defects' prefactors weren't tested, and nor was the harmonic approximation."}, "lab_check": {"hops": "We know of no measured barrier or rate that is surely this defect's, so these values are unchecked."}, "density_g/cm³": 5.81, "sites": "8 in 8 cells, each an O that was chosen at random, apart from its cell's others", "sites_at_which_a_hop_was_found,_by_charge": {"−1": 8}, "the barrier of the lowest hop found at charge −1 (Cl moves to another place), in eV": {"sites": 8, "mean": {"r²SCAN": 1.13, "HSE06": 1.11, "DD-PBE0": 1.11, "HISS": 1.11, "HSE06, relaxed": 1.12}, "standard_deviation": {"r²SCAN": 0.6, "HSE06": 0.55, "DD-PBE0": 0.55, "HISS": 0.55, "HSE06, relaxed": 0.54}, "least": {"r²SCAN": 0.3, "HSE06": 0.32, "DD-PBE0": 0.33, "HISS": 0.34, "HSE06, relaxed": 0.33}, "most": {"r²SCAN": 1.94, "HSE06": 1.82, "DD-PBE0": 1.81, "HISS": 1.8, "HSE06, relaxed": 1.82}}, "log10 of the rate per second of the lowest hop found at charge −1 (Cl moves to another place), at 100 °C": {"sites": 8, "mean": {"r²SCAN": -2.7, "HSE06": -2.4, "DD-PBE0": -2.4, "HISS": -2.5, "HSE06, relaxed": -2.4}, "standard_deviation": {"r²SCAN": 8.3, "HSE06": 7.6, "DD-PBE0": 7.5, "HISS": 7.4, "HSE06, relaxed": 7.5}}, "log10 of the rate per second of the lowest hop found at charge −1 (Cl moves to another place), at 250 °C": {"sites": 8, "mean": {"r²SCAN": 1.8, "HSE06": 2.0, "DD-PBE0": 2.0, "HISS": 1.9, "HSE06, relaxed": 1.9}, "standard_deviation": {"r²SCAN": 6.0, "HSE06": 5.4, "DD-PBE0": 5.4, "HISS": 5.2, "HSE06, relaxed": 5.3}}, "log10 of the rate per second of the lowest hop found at charge −1 (Cl moves to another place), at 400 °C": {"sites": 8, "mean": {"r²SCAN": 4.2, "HSE06": 4.4, "DD-PBE0": 4.4, "HISS": 4.3, "HSE06, relaxed": 4.4}, "standard_deviation": {"r²SCAN": 4.7, "HSE06": 4.2, "DD-PBE0": 4.2, "HISS": 4.1, "HSE06, relaxed": 4.2}}}